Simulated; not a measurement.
{"reaction": "TaHF4 + AlH3 → TaH2F3 + AlH2F", "what": "Exchange of ligands in the gas: F on Ta changes places with H on the Al of AlH3.", "about": "One reaction of two uncharged molecules in the gas. The first is a precursor for atomic layer or chemical vapour deposition, a fragment of one or the product of its earlier exchanges, and the other a co-reactant, etchant, by-product or radical that it may meet. Such reactions run where doses overlap, and are only analogues of those on a surface. The reaction was listed by rule, so the same pair may react faster in another way, and its molecules may never have been made. Each is taken as a monomer, though some, such as BH3 and many of Al's, dimerise. Formulas show which atoms are joined, and no multiple bonds.", "method": {"program": "PySCF 2.15.1, in Gaussian basis sets with density fitting. Elements beyond Kr have scalar-relativistic core potentials, and lighter ones no relativity.", "search": "The learned potential OrbMol-v2 searched each molecule's shapes, conformers and spins. It sought the path from random guesses with the bonds half made, and by drawing the free molecules together, and followed each saddle down on both sides. Isomers of one complex are taken to interconvert freely.", "structures": "The lowest few forms of each molecule and the lowest path's saddles were relaxed in ωB97X-D3(BJ), in def2-TZVP with def2-SVP on C and H. So were that path's intermediates, and the reactants' complex and the deepest one where the potential binds them by over 34 kJ/mol, in one whole spin. That functional also gave the harmonic vibrations (by finite differences), the dipoles, the Mayer bond orders and the Hirshfeld charges, whose free atoms are spherical, spin-restricted Hartree–Fock ones.", "energies": "Single points on those structures in def2-TZVPD, with no counterpoise correction. ωB97M-V is the main method, and each molecule has the spin that is lowest in it. Open shells are unrestricted, and so is a singlet saddle, pair's complex or molecule with a partly filled d shell, where ωB97X-D3(BJ) finds that lower. Those states were tested for stability only in that functional, from which the others start. The d⁰ molecules of Cr, Ru and Os were tested too, unless a doubt says otherwise, but are taken as open shells only where all four functionals prefer that by 8 kJ/mol or more, since exact exchange favours it. Other singlet molecules are restricted and untested. r²SCAN has no exact exchange, and usually puts barriers too low. Spin–orbit coupling is left out, but for the levels of free O, OH and halogen atoms, which are from separate first-order PBE0 runs in our DFT code.", "CCSD(T)": "On restricted Hartree–Fock orbitals with a frozen core, in def2-TZVPP, plus MP2's change on going to def2-QZVPP. It isn't extrapolated to a complete basis. Transition metals' outer s and p shells, and the d shells of Ga to Br and In to I, are correlated in these valence bases with no counterpoise correction, which overbinds their saddles and complexes (by up to 26 kJ/mol, or 39%, in a few tests in MP2).", "thermal_terms": "Ideal gases at 1 bar, of rigid rotors with unscaled harmonic vibrations, each in one conformer. The entropy of modes under about 100 cm⁻¹ is damped by Grimme's formula. All the methods share these terms.", "rates": "Transition-state theory from the free reactants over each saddle, with Eckart's tunnelling. That is in series with their meeting, as hard spheres 5 Å across, and with the products' parting, by detailed balance with such a meeting (or for a single product, with its falling apart at kT/h). They're forward rates, in the limit of high pressure, with any complex in a steady state. An error of 10 kJ/mol changes one eightfold at 300 °C. The shared entropies' error can be tenfold too, and isn't in the spread."}, "known_errors": ["Against measurements on small molecules, ωB97M-V missed three of our five marks. Its reaction enthalpies are off by 7 kJ/mol on average (8%) in 27 cases with no transition metal, which passed, and by 20 (24%) in 14 with one, which missed. Its 16 rates of abstraction are off threefold on average, which passed. Its 12 other rates are off twentyfold, and their changes between like cases by 106%, which missed. The worst are its only two of transition metals: Ti(NMe2)4 with NH3 is ten million times too slow, for no known reason, and Fe(CO)4 with H2, which changes spin, 20,000 times too fast. Its 20 activation energies are off by 7 kJ/mol (42%), which missed. In that order CCSD(T), which lacks that Ti case, is off by 6%, 16%, elevenfold, eightfold and 21%. Four more cases have no calculated rate. Nearly all the rates are of silanes and germanes, and none is of Mo, W, Ru, Rh or Ir, nor of an exchange between centres, a silylation, an addition to an oxo or a transfer of O.", "In 47 random cases with a rate, most of them small, a separate search from other random starts gave one over ten times higher in 1 (2%), by 300,000 times, and over ten times lower in 2.", "DFT refines only the potential's lowest saddle for a stage, unless that fails. "], "molecules": {"TaHF4": {"spin": "singlet", "reacting_bonds": ["Ta–F 1.85 Å, order 1.06"], "charges_e": ["Ta +0.94"], "dipole_D": 0.06, "symmetry_number": 2}, "AlH3": {"spin": "singlet", "reacting_bonds": ["Al–H 1.59 Å, order 0.95"], "charges_e": ["Al +0.49"], "dipole_D": 0.0, "symmetry_number": 6}, "TaH2F3": {"spin": "singlet", "reacting_bonds": ["Ta–H 1.75 Å, order 0.97"], "charges_e": ["Ta +0.84"], "dipole_D": 0.05, "symmetry_number": 2}, "AlH2F": {"spin": "singlet", "reacting_bonds": ["Al–F 1.66 Å, order 1.08"], "charges_e": ["Al +0.61"], "dipole_D": 1.37, "symmetry_number": 2}}, "reaction_enthalpy_at_298_K_kJ_mol": {"ωB97M-V": -2.0, "PW6B95-D3(BJ)": -2.8, "PBE0-D3(BJ)": -0.5, "r²SCAN-D4": 3.4, "CCSD(T)": -3.3, "range": "6.7 kJ/mol, of values near zero", "signs": "differ"}, "of_which_zero_point_kJ_mol": 5.1, "reaction_entropy_at_298_K_J_mol_K": 13.6, "ωB97M-V_reaction_free_energy_at_1_bar_kJ_mol": {"100 °C": -7.1, "200 °C": -8.4, "300 °C": -9.6, "400 °C": -10.8}, "paths": [{"whole_spin": "singlet", "tries": 64, "path": "The lowest found. A lower one may exist.", "stages": [{"no_barrier": "On the potential the free products can fall together into the reactants' complex with no barrier. ωB97X-D3(BJ) single points at 24 places on that approach, from +0 to -98 kJ/mol over those molecules in their lowest spins, show none over 4 kJ/mol, though one between two of them wouldn't show, and that functional and basis tend to bind more than ωB97M-V does."}], "lowest_complexes_found": [{"what": "the products' complex", "enthalpy_over_the_free_reactants_at_298_K_kJ_mol": {"ωB97M-V": -140.8, "PW6B95-D3(BJ)": -144.8, "PBE0-D3(BJ)": -140.2, "r²SCAN-D4": -138.0, "range": "6.8 kJ/mol, 5% of their mean size", "signs": "agree"}, "entropy_at_298_K_J_mol_K": -142.4, "parting": ["Ta–F 3.92 Å, order 0.00", "Al–H 2.83 Å, order 0.00"], "forming": ["Ta–H 1.75 Å, order 0.98", "Al–F 1.65 Å, order 1.09"], "other_bonds_between_the_two": ["Ta–Al 2.89 Å, order 0.24", "Ta–H 1.91 Å, order 0.50", "F–Al 1.80 Å, order 0.61"], "charge_on_the_first_reactants_atoms_e": -0.19}, {"what": "the reactants' complex", "enthalpy_over_the_free_reactants_at_298_K_kJ_mol": {"ωB97M-V": -103.6, "PW6B95-D3(BJ)": -110.4, "PBE0-D3(BJ)": -111.2, "r²SCAN-D4": -116.9, "range": "13.3 kJ/mol, 12% of their mean size", "signs": "agree"}, "entropy_at_298_K_J_mol_K": -153.1, "parting": ["Ta–F 1.87 Å, order 1.07", "Al–H 1.72 Å, order 0.43"], "forming": ["Ta–H 1.93 Å, order 0.49", "Al–F 3.17 Å, order 0.00"], "other_bonds_between_the_two": ["Ta–Al 2.86 Å, order 0.36", "H–Al 1.72 Å, order 0.43"], "charge_on_the_first_reactants_atoms_e": -0.01}]}], "rates": {"no_saddle": "The methods enter only by the reaction's free energy, so their agreement says nothing of the rate's error.", "°C": [100, 200, 300, 400], "log10_rate_constant_cm3_per_molecule_and_s": {"ωB97M-V": [-9.4, -9.4, -9.3, -9.3], "PW6B95-D3(BJ)": [-9.4, -9.4, -9.3, -9.3], "PBE0-D3(BJ)": [-9.5, -9.4, -9.4, -9.3], "r²SCAN-D4": [-9.6, -9.5, -9.5, -9.4], "CCSD(T)": [-9.4, -9.4, -9.3, -9.3], "range": [0.2, 0.1, 0.2, 0.1]}, "ωB97M-V_log10_chance_per_collision": [-0.1, -0.1, -0.1, -0.1], "ωB97M-V_limited_at_300_°C_by": "the reactants' meeting, so this is only a ceiling, and the need to line up can make the real rate far lower"}, "doubts": ["Some of these results are doubtful; see the notes after them."], "notes_on_the_results": {"doubts": ["At 100 °C and 1 bar a complex's free energy in ωB97M-V is 80 kJ/mol under both the free reactants' and the products'. So once collisions have cooled it the pair can be held there, and the products may come far more slowly than this rate, which counts only free reactants."]}, "run_times": ["search over shapes, conformers and spins, with the learned potential OrbMol-v2, 4 runs (4 to 6 atoms): 10 to 38 s each on 4 vCPUs (AMD EPYC, Intel Xeon).", "ωB97X-D3(BJ) relaxations and vibrations, and single points in four functionals, in PySCF, 3 runs (6 atoms): 101 to 149 s each on 8 vCPUs (AMD EPYC, Intel Xeon).", "ωB97X-D3(BJ) relaxations and vibrations, and single points in four functionals, in PySCF, 2 runs (4 atoms): 15 to 22 s each on 4 vCPUs (AMD EPYC).", "search for a reaction's path, with the learned potential OrbMol-v2 (10 atoms): 151 s on 16 vCPUs (AMD EPYC).", "ωB97X-D3(BJ) single points along a path, in PySCF (10 atoms): 127 s on 8 vCPUs (AMD EPYC).", "ωB97X-D3(BJ) relaxation of a complex, its vibrations, and single points in four functionals, in PySCF, 2 runs (10 atoms): 271 to 534 s each on 8 vCPUs (AMD EPYC).", "CCSD(T) in a triple-zeta basis, and MP2 in that and a quadruple-zeta one, in PySCF, 2 runs (6 atoms): 172 to 214 s each on 8 vCPUs (AMD EPYC, Intel Xeon).", "CCSD(T) in a triple-zeta basis, and MP2 in that and a quadruple-zeta one, in PySCF, 2 runs (4 atoms): 7 to 49 s each on 4 vCPUs (AMD EPYC).", "search for forms with the ligands in other places, with the learned potential OrbMol-v2 (6 atoms): 34 s on 4 vCPUs (AMD EPYC)."]}